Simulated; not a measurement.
{"title": "S dissolved in Ni₂Al₃, between its sites and at its vacancies", "series": ["Light impurities in Ni₂Al₃, at Al vacancies", "Light impurities in Ni₂Al₃, at Ni vacancies", "Light impurities in Ni₂Al₃, between the sites", "S in intermetallic compounds, at vacancies", "S in intermetallic compounds, between the sites"], "method": "Plane-wave PAW DFT in VASP 6.6.1, in a neutral periodic cell of the ideal crystal, of fixed size, with no spin–orbit coupling. The supercells have no spin, though PBEsol tested the guest's main structures for a moment. The learned potentials PET-MAD-S 1.6 and PET-OMat-S 1.0 proposed structures and shaped the optimiser's steps, and give none of the values. r²SCAN relaxed them with quicker settings: a coarse 2×2×2 k-mesh, a smearing of 0.2 eV, a cutoff of 400 eV, and softer PAW datasets, some with fewer semicore shells. Those also gave the guest's force constants, by central differences with the host held still. Its final energies are single points at 500 eV, with the recommended or harder datasets, on a 5×5×5 mesh in the coarse mesh's density (Harris's energy), extrapolated from a smearing of 0.1 eV to none. For those each structure was given any symmetry that it had within 0.1 Å, and stretched to those datasets' lattice, which was relaxed at 800 eV. r²SCAN+rVV10, PBEsol and RPBE gave single points at those structures on the coarse mesh, stretched to each one's own lattice (for r²SCAN+rVV10 only to first order, by the pressure), and take r²SCAN's correction for the mesh and its force constants. Each relaxed its own gases and elements.", "search": "Each potential relaxed the guest from starts all over the crystal and within 2.8 Å of each vacancy, and shook the lowest forms. Forms with a neighbour of another element in the vacancy, and the guest at that neighbour's site, were also sought. r²SCAN screened the unlike low ones by single points, and relaxed the likeliest. A lower form can be missed, and the guest meets no other defect or guest. Twenty random cases were searched again, harder and from another seed but with the same potentials. They gave no lower interstitial, and one trap that was 0.04 eV lower. ", "definitions": "A solution energy is that of putting one guest atom in the crystal, in the lowest form found, and is positive where that costs energy. It's static unless it has the zero-point energies, of the guest and the gas alone. At a vacancy the guest may take the empty site or lie beside it, and the removed atom joins its own pure element (face-centred cubic Al; face-centred cubic Ni), so those energies are lower in a crystal that is poor in that element, and the sites are not for one equilibrium. A binding energy is that gained when an interstitial guest meets a vacancy that is already there. A solubility is the guests per host atom in equilibrium with 1 bar of each named gas, for an ideal gas and guests that don't meet. Above about −2 it only says how far the guest's activity must fall for the solution to be dilute, and any compound that the guest forms with the host would cap it. Values at a temperature count the guest's own harmonic vibrations and its equivalent places, but not the host's vibrations, expansion, melting or changes of phase, which can be worth a decade or two. A relaxation volume is the defect's swelling of the crystal at a fixed shape: the rise in the cell's pressure times its volume, over the bulk modulus for an even scaling of the perfect crystal. A free crystal's can differ much where the crystal is anisotropic or its atoms shift under pressure, and a small one even in sign. The strain energy is roughly what the even swelling would release, and hasn't been taken off.", "known_errors": "We found no sound measurement for this sort of guest and host, so these values are unchecked. In tests, a still finer mesh moved solution and binding energies by up to 0.07 eV (6%) in eight cases, harder datasets at 600 eV by up to 0.04 eV (1%) in six, and a self-consistent density moved five solution energies by up to 0.03 eV (1%). Seventeen metals' vacancies were within 3% of a second program's. The fine mesh's own correction can be 0.6 eV (20 to 60%), so the other methods, which borrow it, aren't wholly independent. The cell's size wasn't tested. Relaxation volumes come from the coarse mesh, and were up to 12% off for five interstitials, and probably about 20% for copper's vacancy, though one doubtful test gave 50%.", "doubts": ["Some of these results are doubtful; see the notes after them."], "host": {"name": "Ni₂Al₃", "structure": "Ni₂Al₃ type", "space_group": "P-3m1 (164)", "r²SCAN lattice constants, Å": [4.002, 4.001, 4.866], "r²SCAN bulk modulus, under a uniform stretch with no relaxation, GPa": 145, "supercell": "90 sites, about 12 Å or more from their images", "formation energy, eV per atom": {"r²SCAN": -0.65, "r²SCAN+rVV10": -0.64, "PBEsol": -0.62, "RPBE": -0.6}, "r²SCAN mean Bader charges, e": {"Ni": -2.64, "Al": 1.76}}, "forms": {"as an interstitial": {"solution energy, eV": {"from S₂ gas": {"static": {"r²SCAN": 0.74, "r²SCAN+rVV10": 0.53, "PBEsol": 0.28, "RPBE": 0.8}, "with zero-point energies": {"r²SCAN": 0.76, "r²SCAN+rVV10": 0.55, "PBEsol": 0.31, "RPBE": 0.83}}, "from H₂S, leaving H₂": {"static": {"r²SCAN": 1.56, "r²SCAN+rVV10": 1.34, "PBEsol": 1.25, "RPBE": 1.58}, "with zero-point energies": {"r²SCAN": 1.47, "r²SCAN+rVV10": 1.25, "PBEsol": 1.16, "RPBE": 1.49}}}, "agreement": "r²SCAN, r²SCAN+rVV10, PBEsol and RPBE put the static solution energy from S₂ gas from 0.28 to 0.80 eV, a spread of 70% of r²SCAN's value.", "log₁₀ of the solubility in this form": {"under S₂": {"100 °C": {"r²SCAN": -14.8, "r²SCAN+rVV10": -11.9, "PBEsol": -8.7, "RPBE": -15.7}, "400 °C": {"r²SCAN": -10.2, "r²SCAN+rVV10": -8.6, "PBEsol": -6.8, "RPBE": -10.7}, "800 °C": {"r²SCAN": -8.0, "r²SCAN+rVV10": -7.0, "PBEsol": -5.8, "RPBE": -8.3}}, "under H₂S and H₂": {"100 °C": {"r²SCAN": -22.8, "r²SCAN+rVV10": -19.8, "PBEsol": -18.6, "RPBE": -23.0}, "400 °C": {"r²SCAN": -13.5, "r²SCAN+rVV10": -11.9, "PBEsol": -11.2, "RPBE": -13.7}, "800 °C": {"r²SCAN": -9.1, "r²SCAN+rVV10": -8.1, "PBEsol": -7.7, "RPBE": -9.2}}}, "r²SCAN's lowest form": {"form": "The guest is on a site of Ni, 0.56 Å from its centre. An atom of Ni (4.3 Å from the guest) lies off the sites, or shares one.", "guest's nearest atoms' distances, Å": {"Al": [2.18, 2.48, 2.48, 2.54, 2.57, 2.76, 2.76]}, "guest's Bader charge, e": -1.9, "guest's Bader volume, Å³": 23.4, "quanta of the guest's vibrations, meV": [22, 22, 41], "relaxation volume, Å³": 11.6, "strain energy of the fixed cell, eV": 0.05, "atoms around the guest (x y z from it, Å)": "Al 0.00 -0.05 -2.17; Al 2.14 1.16 -0.48; Al -2.14 1.16 -0.48; Al 0.00 -2.50 -0.45; Al 0.00 2.25 1.24; Al -2.01 -1.23 1.44; Al 2.01 -1.23 1.44; Al 0.00 -0.16 3.00; Ni -2.03 1.14 2.06; Ni 2.03 1.14 2.06; Ni 0.00 -2.45 2.05"}}, "at the Al vacancy": {"site": "Al has 2 kinds of site, and its lowest vacancy found is on the Wyckoff site 1a alone, and on the site 2d with the guest, so the binding energy includes that move.", "lone vacancy's formation energy, eV": {"r²SCAN": 3.21, "r²SCAN+rVV10": 3.28, "PBEsol": 3.15, "RPBE": 2.75}, "solution energy, with the making of the vacancy, eV": {"from S₂ gas": {"static": {"r²SCAN": 0.98, "r²SCAN+rVV10": 0.77, "PBEsol": 0.49, "RPBE": 1.15}, "with zero-point energies": {"r²SCAN": 0.99, "r²SCAN+rVV10": 0.78, "PBEsol": 0.5, "RPBE": 1.16}}, "from H₂S, leaving H₂": {"static": {"r²SCAN": 1.8, "r²SCAN+rVV10": 1.59, "PBEsol": 1.46, "RPBE": 1.92}, "with zero-point energies": {"r²SCAN": 1.69, "r²SCAN+rVV10": 1.48, "PBEsol": 1.35, "RPBE": 1.83}}}, "binding energy, eV": {"static": {"r²SCAN": 2.98, "r²SCAN+rVV10": 3.04, "PBEsol": 2.94, "RPBE": 2.4}, "with zero-point energies": {"r²SCAN": 2.99, "r²SCAN+rVV10": 3.05, "PBEsol": 2.95, "RPBE": 2.41}}, "agreement": "r²SCAN, r²SCAN+rVV10, PBEsol and RPBE put the static binding energy from 2.40 to 3.04 eV, a spread of 21% of r²SCAN's value.", "log₁₀ of the vacancies per host atom that would trap half of the guests": {"100 °C": {"r²SCAN": -40.7, "r²SCAN+rVV10": -41.6, "PBEsol": -40.3, "RPBE": -32.9}, "400 °C": {"r²SCAN": -22.8, "r²SCAN+rVV10": -23.3, "PBEsol": -22.5, "RPBE": -18.5}, "800 °C": {"r²SCAN": -14.5, "r²SCAN+rVV10": -14.8, "PBEsol": -14.3, "RPBE": -11.8}}, "in r²SCAN": {"form": "The guest is on a site of Al, 0.02 Å from its centre.", "guest's nearest atoms' distances, Å": {"Ni": [2.36, 2.4, 2.44, 2.44, 2.44], "Al": [2.78, 2.78, 2.78, 2.99, 2.99, 2.99]}, "guest's Bader charge, e": -0.9, "guest's Bader volume, Å³": 19.1, "quanta of the guest's vibrations, meV": [20, 20, 26], "relaxation volume, Å³": -1.3, "strain energy of the fixed cell, eV": 0.0, "atoms around the guest (x y z from it, Å)": "Ni 0.00 0.00 2.36; Ni 0.00 0.00 -2.40; Ni -1.93 1.12 -0.99; Ni 1.93 1.12 -0.99; Ni 0.00 -2.23 -0.99; Al -2.06 1.19 1.44; Al 2.06 1.19 1.44; Al 0.00 -2.38 1.44; Al 0.00 2.37 -1.82; Al -2.05 -1.18 -1.82; Al 2.05 -1.18 -1.82"}}, "at the Ni vacancy": {"lone vacancy's formation energy, eV": {"r²SCAN": 2.14, "r²SCAN+rVV10": 2.15, "PBEsol": 2.06, "RPBE": 1.93}, "solution energy, with the making of the vacancy, eV": {"from S₂ gas": {"static": {"r²SCAN": 1.47, "r²SCAN+rVV10": 1.29, "PBEsol": 1.09, "RPBE": 1.5}, "with zero-point energies": {"r²SCAN": 1.5, "r²SCAN+rVV10": 1.32, "PBEsol": 1.11, "RPBE": 1.53}}, "from H₂S, leaving H₂": {"static": {"r²SCAN": 2.29, "r²SCAN+rVV10": 2.11, "PBEsol": 2.06, "RPBE": 2.28}, "with zero-point energies": {"r²SCAN": 2.2, "r²SCAN+rVV10": 2.02, "PBEsol": 1.97, "RPBE": 2.19}}}, "binding energy, eV": {"static": {"r²SCAN": 1.41, "r²SCAN+rVV10": 1.39, "PBEsol": 1.25, "RPBE": 1.23}, "with zero-point energies": {"r²SCAN": 1.41, "r²SCAN+rVV10": 1.39, "PBEsol": 1.25, "RPBE": 1.23}}, "agreement": "r²SCAN, r²SCAN+rVV10, PBEsol and RPBE put the static binding energy from 1.23 to 1.41 eV, a spread of 13% of r²SCAN's value.", "log₁₀ of the vacancies per host atom that would trap half of the guests": {"100 °C": {"r²SCAN": -18.9, "r²SCAN+rVV10": -18.6, "PBEsol": -16.7, "RPBE": -16.5}, "400 °C": {"r²SCAN": -10.4, "r²SCAN+rVV10": -10.2, "PBEsol": -9.2, "RPBE": -9.0}, "800 °C": {"r²SCAN": -6.4, "r²SCAN+rVV10": -6.3, "PBEsol": -5.7, "RPBE": -5.6}}, "in r²SCAN": {"form": "The guest is on a site of Ni, 0.6 Å from its centre.", "guest's nearest atoms' distances, Å": {"Al": [2.16, 2.47, 2.47, 2.47, 2.74, 2.74, 2.74]}, "guest's Bader charge, e": -1.89, "guest's Bader volume, Å³": 23.5, "quanta of the guest's vibrations, meV": [25, 25, 44], "relaxation volume, Å³": 9.6, "strain energy of the fixed cell, eV": 0.03, "atoms around the guest (x y z from it, Å)": "Al 0.00 0.00 2.16; Al 2.11 -1.22 0.43; Al -2.11 -1.22 0.43; Al 0.00 2.44 0.43; Al -2.00 1.16 -1.48; Al 2.00 1.16 -1.48; Al 0.00 -2.31 -1.48; Al 0.00 0.00 -3.04; Ni 0.00 2.38 -2.08; Ni -2.06 -1.19 -2.08; Ni 2.06 -1.19 -2.08"}}}, "notes_on_the_results": {"doubts": ["In the lowest interstitial at least one of the host's atoms has left its own site, which may take a high barrier. The values assume that such an atom stays near, though it may go off altogether and leave the guest with a vacancy. By the quicker settings, the guest in the undisturbed crystal lies about 0.5 eV higher, and would have a higher solution energy, a stronger binding to vacancies and perhaps a lower barrier, by up to that much."]}, "run_times": ["a perfect crystal, relaxed in r²SCAN in VASP, 4 runs (1 to 5 atoms): 50 to 690 s each on 32 vCPUs (AMD EPYC).", "a perfect crystal, relaxed in PBEsol in VASP, 3 runs (1 to 5 atoms): 27 to 239 s each on 32 vCPUs (AMD EPYC, Intel Xeon).", "a perfect crystal, relaxed in RPBE in VASP, 3 runs (1 to 5 atoms): 27 to 380 s each on 32 vCPUs (AMD EPYC).", "a perfect crystal, relaxed in r²SCAN+rVV10 in VASP, 3 runs (1 to 5 atoms): 52 to 560 s each on 32 vCPUs (AMD EPYC, Intel Xeon).", "a reference gas, relaxed in r²SCAN in VASP, with its vibrations, 3 runs (2 to 3 atoms): 197 to 384 s each on 16 vCPUs (AMD EPYC).", "a reference gas, relaxed in PBEsol in VASP, with its vibrations, 3 runs (2 to 3 atoms): 159 to 232 s each on 16 vCPUs (AMD EPYC).", "a reference gas, relaxed in RPBE in VASP, with its vibrations, 3 runs (2 to 3 atoms): 90 to 222 s each on 16 vCPUs (AMD EPYC, Intel Xeon).", "a reference gas, relaxed in r²SCAN+rVV10 in VASP, with its vibrations, 3 runs (2 to 3 atoms): 550 to 1,131 s each on 16 vCPUs (AMD EPYC, Intel Xeon).", "single points in r²SCAN and r²SCAN+rVV10 in VASP, with Bader charges by critic2, and r²SCAN's levels on the fine mesh, 12 runs (89 to 91 atoms): 1,679 to 5,163 s each on 32 vCPUs (AMD EPYC, Intel Xeon).", "a PBEsol single point in VASP, on the coarse mesh, 12 runs (89 to 91 atoms): 302 to 558 s each on 16 vCPUs (AMD EPYC, Intel Xeon).", "a RPBE single point in VASP, on the coarse mesh, 12 runs (89 to 91 atoms): 296 to 821 s each on 16 vCPUs (AMD EPYC, Intel Xeon).", "a search for forms and paths with the learned potential PET-MAD-S 1.6, which only proposes structures (91 atoms): 1,112 s on 8 vCPUs (Intel Xeon).", "a search for forms and paths with the learned potential PET-OMat-S 1.0, which only proposes structures (91 atoms): 1,130 s on 8 vCPUs (AMD EPYC).", "the choice of the next runs, with any further paths from the learned potential PET-MAD-S 1.6, 11 runs: 2 to 309 s each on 4 vCPUs (AMD EPYC, Intel Xeon).", "a r²SCAN single point in VASP, to screen a proposed structure, 75 runs (89 to 91 atoms): 273 to 1,268 s each on 16 vCPUs (AMD EPYC, Intel Xeon).", "a r²SCAN relaxation in VASP, with the guest's force constants, 7 runs (90 to 91 atoms): 983 to 1,664 s each on 32 vCPUs (AMD EPYC, Intel Xeon).", "a r²SCAN search for a saddle in VASP, with the guest's force constants and a descent to its ends, 10 runs (91 atoms): 830 to 7,290 s each on 32 vCPUs (AMD EPYC, Intel Xeon).", "PBEsol single points in VASP, with and without spin, 4 runs (90 to 91 atoms): 735 to 1,075 s each on 16 vCPUs (AMD EPYC, Intel Xeon).", "a search for single sites' forms with the learned potential PET-MAD-S 1.6, which only proposes structures, 2 runs (89 atoms): 272 to 618 s each on 4 vCPUs (AMD EPYC).", "a search for single sites' forms with the learned potential PET-OMat-S 1.0, which only proposes structures, 2 runs (89 atoms): 242 to 351 s each on 4 vCPUs (AMD EPYC).", "a r²SCAN relaxation in VASP, 5 runs (89 atoms): 475 to 718 s each on 32 vCPUs (AMD EPYC, Intel Xeon).", "a search for the guest's forms at a vacancy with the learned potential PET-MAD-S 1.6, which only proposes structures, 4 runs (90 atoms): 171 to 451 s each on 8 vCPUs (AMD EPYC, Intel Xeon).", "a search for the guest's forms at a vacancy with the learned potential PET-OMat-S 1.0, which only proposes structures, 2 runs (90 atoms): 138 to 147 s each on 8 vCPUs (AMD EPYC, Intel Xeon)."]}